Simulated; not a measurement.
{"material": "Pnma PtSi(100) on Imma SiB₃(110)", "family": "metals on semiconductors and insulators", "design": {"substrate": "SiB3", "film": "PtSi", "fit": 1}, "method": "One abrupt interface between two stoichiometric slabs in vacuum, at 0 K, with the film strained to the substrate. Indices are on the axes of each space group's standard setting. Each crystal was relaxed beforehand in r²SCAN+rVV10 in VASP. The learned potential PET-MAD ranked its faces and endings, and with D3 chose the arrangement, and but for magnetic metals and some other magnets set the film's thinning and inner displacements and each slab's far face, which DFT holds as they are. r²SCAN+rVV10 in our DFT code (PAW, 480 eV, dipole correction) relaxed up to 6 Å on each side of the interface, and the same atoms of each slab alone, for up to three pairs of endings. The values are those of the pair with the highest work of separation less the cost of its two cuts, which is the potential's less what the bare slabs gain in DFT. Band edges are those of the unstrained bulk crystals in HSE06, plus any spin–orbit shift from r²SCAN in VASP, lined up by the atoms' potentials in each slab's middle, and followed to the interface along any field there.", "check_against_measurements": {"summary": "The barriers were compared with published measurements on 249 pairs, whatever face was measured and with a pair's two barriers related by its measured gap, and were 0.45 eV off for electrons and 0.53 for holes (root mean square), with the largest misses on wide gaps. Their differences between two substrates under one metal beat predicting none, though for electrons only narrowly without the gaps of over 5 eV, but those between two metals on one substrate didn't: they were 0.44 eV off against 0.38, though 70% of those measured at 0.2 eV or more had the right sign. The works were compared with those of 62 pairs, mostly from liquid drops on ceramics or glass and then raised by 28% (the median by which the solid metals' calculated surface energies exceed their liquids' measured surface tensions), and were 0.76 J/m² too high on average, most of all on nitrides, SiC and diamond, and their differences were worse than predicting none (1.04 against 0.54 J/m²). The dipole is unchecked. Where two metals' barriers were calculated to differ by 0.65 eV or more, the measured difference was typically a third of that, so a ranking of metals is the calculation's, and may not hold in real contacts. The 25 electron barriers that were calculated at 0.6 eV or less, with 1.5 eV or more for holes, were 0.5 eV too low on average. About a fifth of the library was added after this comparison: most of its magnets, ordered alloys and semimetals, every crystal of over 24 atoms, and those with Pr, Nd or a noble gas. Eleven electron barriers with those metals, seven of them Cr's, were then 0.77 eV off, or 0.43 without Cr on BN, which was 2.2 eV too low. Three more were stopped unfinished.", "properties": {"electron barrier": {"bar": "missed, with an error in a change of substrate of 0.63 eV, against a bar of 0.40 and 1.31 for predicting no change", "least_change_taken_as_resolved": "0.65 eV"}, "hole barrier": {"bar": "missed, with an error in a change of substrate of 0.80 eV, against a bar of 0.40 and 1.71 for predicting no change", "least_change_taken_as_resolved": "0.8 eV"}}, "failed": {"a barrier's change between two metals on one substrate": "an error of 0.44 eV, against a bar of 0.40 and 0.38 for predicting no change", "work of separation": "an error in a change of 1.04 J/m², against a bar of 0.45 and 0.54 for predicting no change"}}, "known_limit": "Against measurements of liquid metals on crystals with a gap, this method's works of separation did worse than predicting no change. They are those of ideal, clean faces, and can be many times the measured ones, above all on diamond, SiC and nitrides. Our DFT code often warns that a k-mesh, which is shifted off Γ, lacks the crystal's symmetry. For 107 bulk crystals with that warning, the HSE06 gaps were within 0.1 eV of VASP's. Its effect on the slabs is untested.", "warnings": ["Only those faces of SiB₃ that have small cells were tried, so it may have one of lower energy.", "Nothing tests how far the two crystals would react in time, or whether this interface could be grown. Other faces, endings or oxygen contents can give very different values."], "caution": "Some of these results are doubtful; see the notes after them.", "substrate": {"formula": "SiB3", "space_group": "Imma", "lattice_lengths_A": [8.352, 12.542, 6.2], "face": "(110)", "cells_in_the_ending": 1, "outer_planes_before_relaxing": "B, SiB₂ at 0.4 Å, B₂ at 1.1 Å, Si₂B₂ at 1.6 Å", "on_the_relaxed_bare_face": "each element's outermost atom lies at a depth of 0.0 Å for B and 0.7 Å for Si", "hse06_gap_eV": 2.19, "r2scan_rvv10_gap_without_spin_orbit_coupling_eV": 1.53, "spin_orbit_coupling_included": false, "bare_ionisation_energy_eV": 5.45, "bare_electron_affinity_eV": 3.26}, "film": {"formula": "PtSi", "space_group": "Pnma", "lattice_lengths_A": [5.611, 3.606, 5.932], "face": "(100)", "cells_in_the_ending": 1, "outer_planes_before_relaxing": "Si, Pt₂ at 1.0 Å, Si at 2.0 Å, Si at 2.8 Å", "on_the_relaxed_bare_face": "each element's outermost atom lies at a depth of 0.0 Å for Si and 0.8 Å for Pt", "note": "The lattice lengths are the unstrained crystal's, and the bare levels the strained film's.", "bare_work_function_eV": 5.05}, "fit": "4 cells of PtSi(100) on 2 of SiB₃(110), with [001] along [001], in 93.4 Å² and 304 atoms; the film is strained by +4.5% and +4.5% in the plane and −4.4% along its normal", "values": {"electron_barrier_eV": 0.95, "hole_barrier_eV": 1.24, "work_of_separation_J_per_m2": 2.61, "shortest_distance_across_A": 1.93, "interface_dipole_eV": 0.83}, "standard_errors": {}, "definitions": {"electron_barrier_eV": "The substrate's conduction edge less the Fermi level.", "hole_barrier_eV": "The Fermi level less the substrate's valence edge.", "work_of_separation_J_per_m2": "The energy to part the interface into two relaxed slabs, with the film still strained.", "shortest_distance_across_A": "The shortest distance between an atom of the substrate and one of the film.", "interface_dipole_eV": "How far joining raises the film's levels against the substrate's, from where a common vacuum level puts them."}, "search": ["the learned potential PET-MAD, with D3's dispersion, relaxed 32 placings, and has a work of separation of 2.84 J/m² for this one", "SiB₃ ends, before relaxing and in one cell of its face, in B, SiB₂ at 0.4 Å, B₂ at 1.1 Å, Si₂B₂ at 1.6 Å", "PtSi ends, before relaxing and in one cell of its face, in Si, Pt₂ at 1.0 Å, Si at 2.0 Å, Si at 2.8 Å"], "other_endings": [], "bonding": "shortest distance across 1.93 Å (Si–B, the film's atom first); contacts within 1.17 times their covalent radii and 0.7 Å of both atoms' shortest: Si–B 4.3 per nm² at 1.93–2.20 Å, Pt–B 4.3 per nm² at 2.13–2.47 Å, Si–Si 3.2 per nm² at 2.42–2.49 Å, Pt–Si 5.4 per nm² at 2.45–2.62 Å", "structure": {"cell_A": [[6.2, 0.0, 0.0], [0.0, 15.069, 0.0], [0.0, 0.0, 50.4]], "symbols": "B B B Si B B Si B B Si B B Si B B B B B B Si B B Si B B Si B B Si B B B B B B Si B B Si B B Si B B Si B B B B B B Si B B Si B B Si B B Si B B B B B B Si B B Si B B Si B B Si B B B B B B Si B B Si B B Si B B Si B B B B B B Si B B Si B B Si B B Si B B B B B B Si B B Si B B Si B B Si B B B B B B Si B B Si B B Si B B Si B B B B B B Si B B Si B B Si B B Si B B B B B B Si B B Si B B Si B B Si B B B B B B Si B B Si B B Si B B Si B B B B B B Si B B Si B B Si B B Si B B B B B B Si B B Si B B Si B B Si B B B Si Pt Pt Si Si Pt Pt Si Si Pt Pt Si Si Pt Pt Si Si Pt Pt Si Si Pt Pt Si Si Pt Pt Si Si Pt Pt Si Si Pt Pt Si Si Pt Pt Si Si Pt Pt Si Si Pt Pt Si Si Pt Pt Si Si Pt Pt Si Si Pt Pt Si Si Pt Pt Si Si Pt Pt Si Si Pt Pt Si Si Pt Pt Si Si Pt Pt Si", "substrate_atoms": 224, "positions_from_the_learned_potential_A": [[3.1, 1.93, 6.62], [3.94, 0.56, 6.85], [2.32, 0.53, 6.86], [0.01, 3.08, 7.19], [4.57, 2.04, 7.46], [1.64, 1.99, 7.49], [2.72, 4.94, 8.07], [3.12, 2.97, 8.0], [0.04, 7.03, 7.97], [0.41, 5.08, 8.16], [4.59, 0.47, 8.44], [1.71, 0.42, 8.47], [3.15, 7.03, 8.91], [4.1, 2.02, 9.19], [2.15, 1.99, 9.22], [3.15, 0.52, 9.5], [0.04, 4.18, 9.97], [5.25, 2.71, 10.27], [0.98, 2.67, 10.3], [3.11, 5.14, 10.49], [4.82, 4.28, 10.99], [1.42, 4.22, 11.04], [0.41, 7.19, 11.34], [0.02, 5.19, 11.49], [6.19, 1.8, 11.51], [2.72, 7.33, 11.62], [4.78, 2.77, 11.98], [1.39, 2.72, 12.02], [3.08, 1.88, 12.57], [5.24, 4.32, 12.71], [0.96, 4.29, 12.73], [6.18, 2.83, 13.05], [3.08, 6.47, 13.42], [4.06, 5.02, 13.75], [2.14, 4.98, 13.77], [6.18, 7.42, 13.9], [4.49, 6.59, 14.46], [1.68, 6.53, 14.49], [5.81, 1.96, 14.85], [3.08, 7.5, 14.96], [3.12, 4.12, 14.99], [3.49, 2.13, 15.1], [4.52, 5.09, 15.46], [1.71, 5.03, 15.49], [0.02, 4.2, 16.05], [4.06, 6.64, 16.18], [2.14, 6.6, 16.2], [3.12, 5.15, 16.53], [3.12, 1.25, 16.9], [5.24, 7.33, 17.22], [0.96, 7.3, 17.24], [0.02, 2.2, 17.38], [1.71, 1.37, 17.93], [4.52, 1.31, 17.97], [3.49, 4.27, 18.32], [3.12, 2.28, 18.44], [6.18, 6.43, 18.46], [5.81, 4.44, 18.58], [4.78, 7.4, 18.93], [1.39, 7.35, 18.97], [3.08, 6.51, 19.53], [2.14, 1.42, 19.66], [4.06, 1.38, 19.68], [6.18, 7.46, 20.01], [6.18, 3.57, 20.37], [0.96, 2.11, 20.7], [5.24, 2.08, 20.72], [3.08, 4.52, 20.85], [1.39, 3.68, 21.41], [4.78, 3.63, 21.45], [5.81, 6.59, 21.8], [6.18, 4.6, 21.91], [0.02, 1.21, 21.94], [3.49, 6.76, 22.05], [1.42, 2.18, 22.41], [4.81, 2.13, 22.45], [3.12, 1.29, 23.0], [0.96, 3.73, 23.13], [5.24, 3.7, 23.16], [0.02, 2.24, 23.48], [3.12, 5.88, 23.85], [2.14, 4.43, 24.17], [4.06, 4.39, 24.2], [0.02, 6.83, 24.33], [1.71, 6.0, 24.89], [4.52, 5.94, 24.91], [0.41, 1.36, 25.26], [3.12, 6.91, 25.37], [3.08, 3.54, 25.44], [2.71, 1.53, 25.52], [1.69, 4.51, 25.9], [4.47, 4.45, 25.93], [6.19, 3.63, 26.44], [2.16, 6.07, 26.6], [4.06, 6.03, 26.61], [3.08, 4.57, 27.01], [3.06, 0.64, 27.31], [0.98, 6.79, 27.62], [5.24, 6.74, 27.6], [6.2, 1.6, 27.72], [4.5, 0.8, 28.26], [1.66, 0.73, 28.41], [2.71, 3.67, 28.87], [3.06, 1.72, 28.79], [0.01, 5.83, 28.78], [0.34, 3.78, 28.95], [1.4, 6.83, 29.31], [4.75, 6.74, 29.3], [3.01, 6.1, 30.15], [4.1, 0.95, 29.97], [2.21, 0.88, 30.15], [0.0, 6.77, 30.27], [0.0, 9.46, 6.62], [0.84, 8.09, 6.85], [5.42, 8.06, 6.86], [3.11, 10.61, 7.19], [1.47, 9.58, 7.46], [4.74, 9.53, 7.49], [5.82, 12.47, 8.07], [0.02, 10.51, 8.0], [3.14, 14.56, 7.97], [3.51, 12.61, 8.16], [1.49, 8.0, 8.44], [4.81, 7.96, 8.47], [0.05, 14.57, 8.91], [1.0, 9.56, 9.19], [5.25, 9.53, 9.22], [0.05, 8.05, 9.5], [3.14, 11.72, 9.97], [2.15, 10.24, 10.27], [4.08, 10.2, 10.3], [0.01, 12.68, 10.49], [1.72, 11.81, 10.99], [4.52, 11.75, 11.04], [3.51, 14.72, 11.34], [3.12, 12.73, 11.49], [3.09, 9.33, 11.51], [5.82, 14.86, 11.62], [1.68, 10.31, 11.98], [4.49, 10.25, 12.02], [6.18, 9.41, 12.57], [2.14, 11.86, 12.71], [4.06, 11.82, 12.73], [3.08, 10.37, 13.05], [6.18, 14.01, 13.42], [0.96, 12.55, 13.75], [5.24, 12.52, 13.77], [3.08, 14.96, 13.9], [1.39, 14.12, 14.46], [4.78, 14.07, 14.49], [2.71, 9.49, 14.85], [6.18, 15.03, 14.96], [0.02, 11.65, 14.99], [0.39, 9.66, 15.1], [1.42, 12.62, 15.46], [4.81, 12.57, 15.49], [3.12, 11.73, 16.05], [0.96, 14.17, 16.18], [5.24, 14.14, 16.2], [0.02, 12.68, 16.53], [0.02, 8.79, 16.9], [2.14, 14.86, 17.22], [4.06, 14.83, 17.24], [3.12, 9.74, 17.38], [4.81, 8.9, 17.93], [1.42, 8.85, 17.97], [0.39, 11.81, 18.32], [0.02, 9.81, 18.44], [3.08, 13.97, 18.46], [2.71, 11.98, 18.58], [1.68, 14.94, 18.93], [4.49, 14.88, 18.97], [6.18, 14.04, 19.53], [5.24, 8.95, 19.66], [0.96, 8.92, 19.68], [3.08, 15.0, 20.01], [3.08, 11.1, 20.37], [4.06, 9.64, 20.7], [2.14, 9.61, 20.72], [6.18, 12.05, 20.85], [4.49, 11.22, 21.41], [1.68, 11.16, 21.45], [2.71, 14.12, 21.8], [3.08, 12.13, 21.91], [3.12, 8.75, 21.94], [0.39, 14.29, 22.05], [4.52, 9.72, 22.41], [1.71, 9.66, 22.45], [0.02, 8.82, 23.0], [4.06, 11.27, 23.13], [2.14, 11.23, 23.16], [3.12, 9.78, 23.48], [0.02, 13.42, 23.85], [5.24, 11.96, 24.17], [0.96, 11.93, 24.2], [3.12, 14.37, 24.33], [4.81, 13.53, 24.89], [1.42, 13.47, 24.93], [3.51, 8.89, 25.26], [0.02, 14.44, 25.4], [6.17, 11.07, 25.39], [5.81, 9.07, 25.51], [4.76, 12.03, 25.86], [1.37, 11.96, 25.92], [3.07, 11.09, 26.38], [5.23, 13.56, 26.61], [0.95, 13.52, 26.65], [6.14, 12.04, 26.93], [0.01, 8.24, 27.31], [4.06, 14.25, 27.66], [2.14, 14.23, 27.71], [3.09, 9.32, 27.97], [1.42, 8.35, 28.41], [4.77, 8.29, 28.32], [5.86, 11.26, 28.74], [6.19, 9.26, 28.82], [3.16, 13.39, 28.96], [3.56, 11.39, 29.36], [4.63, 14.41, 29.33], [1.75, 14.36, 29.42], [0.16, 13.26, 29.87], [0.82, 8.36, 30.12], [5.3, 8.29, 29.94], [3.22, 14.52, 30.35], [5.94, 14.88, 43.78], [0.98, 12.99, 42.96], [3.66, 14.84, 42.93], [4.85, 12.99, 42.1], [1.74, 14.96, 41.41], [0.33, 13.25, 40.25], [4.01, 0.23, 40.2], [2.68, 13.3, 39.32], [5.83, 15.0, 38.58], [0.94, 13.03, 37.58], [3.49, 14.9, 37.56], [4.8, 13.14, 36.55], [1.75, 0.09, 35.85], [0.44, 13.38, 34.95], [4.11, 0.13, 34.97], [2.64, 13.05, 33.71], [5.85, 15.07, 33.15], [0.65, 12.99, 32.25], [3.41, 14.92, 32.41], [4.54, 13.12, 31.47], [5.94, 11.11, 43.78], [0.98, 9.22, 42.96], [3.66, 11.08, 42.93], [4.85, 9.23, 42.1], [1.74, 11.2, 41.41], [0.33, 9.48, 40.25], [4.01, 11.53, 40.2], [2.68, 9.54, 39.32], [5.83, 11.24, 38.58], [0.94, 9.27, 37.58], [3.49, 11.14, 37.56], [4.8, 9.37, 36.55], [1.74, 11.37, 35.86], [0.41, 9.59, 34.9], [4.07, 11.37, 34.79], [2.72, 9.42, 33.81], [5.77, 11.01, 33.01], [0.95, 9.12, 32.17], [3.35, 11.12, 31.9], [4.58, 9.15, 31.5], [5.94, 7.35, 43.78], [0.98, 5.45, 42.96], [3.66, 7.31, 42.93], [4.85, 5.46, 42.1], [1.74, 7.43, 41.41], [0.33, 5.72, 40.25], [4.01, 7.76, 40.2], [2.68, 5.77, 39.32], [5.83, 7.47, 38.58], [0.94, 5.5, 37.58], [3.49, 7.37, 37.56], [4.8, 5.6, 36.55], [1.68, 7.57, 35.91], [0.37, 5.77, 34.96], [4.0, 7.64, 34.98], [2.69, 5.54, 33.96], [5.82, 7.54, 33.36], [0.96, 5.64, 32.27], [3.35, 7.28, 32.36], [4.96, 5.74, 31.57], [5.94, 3.58, 43.78], [0.98, 1.69, 42.96], [3.66, 3.54, 42.93], [4.85, 1.69, 42.1], [1.74, 3.66, 41.41], [0.33, 1.95, 40.25], [4.01, 4.0, 40.2], [2.68, 2.0, 39.32], [5.83, 3.7, 38.58], [0.94, 1.73, 37.58], [3.49, 3.6, 37.56], [4.8, 1.84, 36.55], [1.77, 3.78, 35.84], [0.44, 2.02, 34.79], [4.13, 3.74, 34.66], [2.78, 1.89, 33.79], [5.9, 3.59, 32.92], [1.15, 1.65, 31.97], [3.52, 3.96, 31.31], [5.38, 2.42, 30.64]], "relaxed_positions_A": [[3.1, 1.93, 6.62], [3.94, 0.56, 6.85], [2.32, 0.53, 6.86], [0.01, 3.08, 7.19], [4.57, 2.04, 7.46], [1.64, 1.99, 7.49], [2.72, 4.94, 8.07], [3.12, 2.97, 8.0], [0.04, 7.03, 7.97], [0.41, 5.08, 8.16], [4.59, 0.47, 8.44], [1.71, 0.42, 8.47], [3.15, 7.03, 8.91], [4.1, 2.02, 9.19], [2.15, 1.99, 9.22], [3.15, 0.52, 9.5], [0.04, 4.18, 9.97], [5.25, 2.71, 10.27], [0.98, 2.67, 10.3], [3.11, 5.14, 10.49], [4.82, 4.28, 10.99], [1.42, 4.22, 11.04], [0.41, 7.19, 11.34], [0.02, 5.19, 11.49], [6.19, 1.8, 11.51], [2.72, 7.33, 11.62], [4.78, 2.77, 11.98], [1.39, 2.72, 12.02], [3.08, 1.88, 12.57], [5.24, 4.32, 12.71], [0.96, 4.29, 12.73], [6.18, 2.83, 13.05], [3.08, 6.47, 13.42], [4.06, 5.02, 13.75], [2.14, 4.98, 13.77], [6.18, 7.42, 13.9], [4.49, 6.59, 14.46], [1.68, 6.53, 14.49], [5.81, 1.96, 14.85], [3.08, 7.5, 14.96], [3.12, 4.12, 14.99], [3.49, 2.13, 15.1], [4.52, 5.09, 15.46], [1.71, 5.03, 15.49], [0.02, 4.2, 16.05], [4.06, 6.64, 16.18], [2.14, 6.6, 16.2], [3.12, 5.15, 16.53], [3.12, 1.25, 16.9], [5.24, 7.33, 17.22], [0.96, 7.3, 17.24], [0.02, 2.2, 17.38], [1.71, 1.37, 17.93], [4.52, 1.31, 17.97], [3.49, 4.27, 18.32], [3.12, 2.28, 18.44], [6.18, 6.43, 18.46], [5.81, 4.44, 18.58], [4.78, 7.4, 18.93], [1.39, 7.35, 18.97], [3.08, 6.51, 19.53], [2.14, 1.42, 19.66], [4.06, 1.38, 19.68], [6.18, 7.46, 20.01], [6.18, 3.57, 20.37], [0.96, 2.11, 20.7], [5.24, 2.08, 20.72], [3.08, 4.52, 20.85], [1.39, 3.68, 21.41], [4.78, 3.63, 21.45], [5.81, 6.59, 21.8], [6.18, 4.6, 21.91], [0.02, 1.21, 21.94], [3.49, 6.76, 22.05], [1.42, 2.18, 22.41], [4.81, 2.13, 22.45], [3.12, 1.29, 23.0], [0.96, 3.73, 23.13], [5.24, 3.7, 23.16], [0.02, 2.24, 23.48], [3.12, 5.88, 23.85], [2.14, 4.43, 24.17], [4.06, 4.39, 24.2], [0.02, 6.83, 24.33], [1.71, 6.0, 24.89], [4.52, 5.94, 24.91], [0.4, 1.36, 25.26], [3.12, 6.91, 25.37], [3.09, 3.53, 25.43], [2.71, 1.53, 25.53], [1.7, 4.51, 25.9], [4.48, 4.45, 25.93], [6.19, 3.63, 26.46], [2.17, 6.07, 26.6], [4.07, 6.03, 26.61], [3.09, 4.58, 27.0], [3.08, 0.63, 27.32], [1.01, 6.8, 27.63], [5.26, 6.73, 27.63], [6.21, 1.62, 27.75], [4.51, 0.8, 28.28], [1.68, 0.74, 28.44], [2.73, 3.7, 28.86], [3.08, 1.73, 28.79], [0.04, 5.83, 28.8], [0.37, 3.79, 28.99], [1.44, 6.84, 29.34], [4.79, 6.74, 29.34], [3.03, 6.07, 30.18], [4.12, 0.96, 29.96], [2.24, 0.9, 30.18], [0.04, 6.76, 30.31], [0.0, 9.46, 6.62], [0.84, 8.09, 6.85], [5.42, 8.06, 6.86], [3.11, 10.61, 7.19], [1.47, 9.58, 7.46], [4.74, 9.53, 7.49], [5.82, 12.47, 8.07], [0.02, 10.51, 8.0], [3.14, 14.56, 7.97], [3.51, 12.61, 8.16], [1.49, 8.0, 8.44], [4.81, 7.96, 8.47], [0.05, 14.57, 8.91], [1.0, 9.56, 9.19], [5.25, 9.53, 9.22], [0.05, 8.05, 9.5], [3.14, 11.72, 9.97], [2.15, 10.24, 10.27], [4.08, 10.2, 10.3], [0.01, 12.68, 10.49], [1.72, 11.81, 10.99], [4.52, 11.75, 11.04], [3.51, 14.72, 11.34], [3.12, 12.73, 11.49], [3.09, 9.33, 11.51], [5.82, 14.86, 11.62], [1.68, 10.31, 11.98], [4.49, 10.25, 12.02], [6.18, 9.41, 12.57], [2.14, 11.86, 12.71], [4.06, 11.82, 12.73], [3.08, 10.37, 13.05], [6.18, 14.01, 13.42], [0.96, 12.55, 13.75], [5.24, 12.52, 13.77], [3.08, 14.96, 13.9], [1.39, 14.12, 14.46], [4.78, 14.07, 14.49], [2.71, 9.49, 14.85], [6.18, 15.03, 14.96], [0.02, 11.65, 14.99], [0.39, 9.66, 15.1], [1.42, 12.62, 15.46], [4.81, 12.57, 15.49], [3.12, 11.73, 16.05], [0.96, 14.17, 16.18], [5.24, 14.14, 16.2], [0.02, 12.68, 16.53], [0.02, 8.79, 16.9], [2.14, 14.86, 17.22], [4.06, 14.83, 17.24], [3.12, 9.74, 17.38], [4.81, 8.9, 17.93], [1.42, 8.85, 17.97], [0.39, 11.81, 18.32], [0.02, 9.81, 18.44], [3.08, 13.97, 18.46], [2.71, 11.98, 18.58], [1.68, 14.94, 18.93], [4.49, 14.88, 18.97], [6.18, 14.04, 19.53], [5.24, 8.95, 19.66], [0.96, 8.92, 19.68], [3.08, 15.0, 20.01], [3.08, 11.1, 20.37], [4.06, 9.64, 20.7], [2.14, 9.61, 20.72], [6.18, 12.05, 20.85], [4.49, 11.22, 21.41], [1.68, 11.16, 21.45], [2.71, 14.12, 21.8], [3.08, 12.13, 21.91], [3.12, 8.75, 21.94], [0.39, 14.29, 22.05], [4.52, 9.72, 22.41], [1.71, 9.66, 22.45], [0.02, 8.82, 23.0], [4.06, 11.27, 23.13], [2.14, 11.23, 23.16], [3.12, 9.78, 23.48], [0.02, 13.42, 23.85], [5.24, 11.96, 24.17], [0.96, 11.93, 24.2], [3.12, 14.37, 24.33], [4.81, 13.53, 24.89], [1.42, 13.47, 24.95], [3.5, 8.88, 25.27], [0.02, 14.43, 25.41], [6.17, 11.07, 25.4], [5.81, 9.08, 25.53], [4.75, 12.02, 25.86], [1.37, 11.96, 25.93], [3.07, 11.07, 26.38], [5.23, 13.55, 26.61], [0.95, 13.51, 26.67], [6.13, 12.02, 26.94], [0.03, 8.24, 27.33], [4.09, 14.24, 27.69], [2.13, 14.23, 27.74], [3.11, 9.34, 28.01], [1.45, 8.36, 28.44], [4.78, 8.29, 28.36], [5.88, 11.26, 28.78], [6.22, 9.26, 28.85], [3.17, 13.4, 28.99], [3.58, 11.42, 29.43], [4.64, 14.4, 29.37], [1.76, 14.38, 29.47], [0.2, 13.24, 29.93], [0.84, 8.35, 30.16], [5.33, 8.3, 29.98], [3.25, 14.55, 30.4], [5.9, 14.87, 43.84], [0.94, 12.98, 43.02], [3.63, 14.84, 42.99], [4.82, 12.99, 42.16], [1.71, 14.96, 41.47], [0.3, 13.24, 40.31], [3.97, 0.22, 40.26], [2.64, 13.3, 39.38], [5.8, 15.0, 38.64], [0.9, 13.03, 37.64], [3.45, 14.9, 37.62], [4.76, 13.13, 36.61], [1.73, 0.1, 35.88], [0.38, 13.39, 35.02], [4.11, 0.11, 35.03], [2.62, 13.01, 33.77], [5.82, 15.07, 33.17], [0.66, 13.0, 32.33], [3.33, 14.92, 32.5], [4.55, 13.18, 31.52], [5.9, 11.11, 43.84], [0.94, 9.21, 43.02], [3.63, 11.07, 42.99], [4.82, 9.22, 42.16], [1.71, 11.19, 41.47], [0.3, 9.48, 40.31], [3.97, 11.52, 40.26], [2.64, 9.53, 39.38], [5.8, 11.23, 38.64], [0.9, 9.26, 37.64], [3.45, 11.13, 37.62], [4.76, 9.36, 36.61], [1.7, 11.39, 35.9], [0.36, 9.59, 34.96], [4.07, 11.33, 34.84], [2.71, 9.41, 33.88], [5.79, 11.01, 33.03], [0.99, 9.13, 32.23], [3.38, 11.15, 31.96], [4.61, 9.17, 31.54], [5.9, 7.34, 43.84], [0.94, 5.45, 43.02], [3.63, 7.3, 42.99], [4.82, 5.45, 42.16], [1.71, 7.42, 41.47], [0.3, 5.71, 40.31], [3.97, 7.76, 40.26], [2.64, 5.76, 39.38], [5.8, 7.46, 38.64], [0.9, 5.49, 37.64], [3.45, 7.36, 37.62], [4.76, 5.6, 36.61], [1.66, 7.59, 35.95], [0.34, 5.8, 35.01], [4.0, 7.61, 35.03], [2.69, 5.53, 34.0], [5.81, 7.55, 33.38], [0.96, 5.67, 32.33], [3.36, 7.28, 32.4], [4.96, 5.73, 31.58], [5.9, 3.57, 43.84], [0.94, 1.68, 43.02], [3.63, 3.54, 42.99], [4.82, 1.69, 42.16], [1.71, 3.66, 41.47], [0.3, 1.94, 40.31], [3.97, 3.99, 40.26], [2.64, 1.99, 39.38], [5.8, 3.69, 38.64], [0.9, 1.72, 37.64], [3.45, 3.6, 37.62], [4.76, 1.83, 36.61], [1.74, 3.79, 35.88], [0.4, 2.02, 34.88], [4.14, 3.73, 34.73], [2.75, 1.89, 33.86], [5.87, 3.58, 32.93], [1.14, 1.65, 32.06], [3.54, 3.95, 31.33], [5.41, 2.39, 30.7]], "largest_force_eV_per_A": 0.042}, "notes_on_the_results": {"warnings": ["Alone, the slab of SiB₃ has states deep in its gap, as a face that isn't fully reconstructed does. Its bare levels, the dipole and the work may therefore be far from a real surface's, and so may the line-up where the crystals hardly bond.", "The crystals have begun to react or mix, and the values include that. These atoms have lost at least half of their shortest bonds to their own crystal, and are bonded to the other: 1 Pt of PtSi (from Si to Si)."]}, "run_times": ["structure search with the learned potential PET-MAD and D3 (304 atoms): 1,073 s on 16 vCPUs (AMD EPYC).", "r²SCAN+rVV10 potentials and edges of a bulk crystal in our DFT code (32 atoms): 14 s on 16 vCPUs (AMD EPYC).", "HSE06 band edges of a bulk crystal in our DFT code (32 atoms): 16 s on 16 vCPUs (Intel Xeon).", "r²SCAN+rVV10 relaxation of a slab in our DFT code, 3 runs (80 to 304 atoms): 209 to 1,293 s each on 16 vCPUs (AMD EPYC).", "r²SCAN+rVV10 single point of a slab in our DFT code, 3 runs (80 to 304 atoms): 81 to 622 s each on 16 vCPUs (AMD EPYC)."]}